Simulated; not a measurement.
{"material": "F-43m YNiSb(100) on R-3m SrNiF₆(11-20)", "family": "junctions of semiconductors and insulators", "design": {"substrate": "SrNiF6", "film": "YNiSb", "fit": 1}, "method": "Our DFT code. r²SCAN+rVV10 with PAW at 480 eV and a dipole correction, on two stoichiometric slabs that meet at one interface, in vacuum. A metal's slab is about 12 Å thick, and another's about 18 to 22 Å, or less in the densest crystals. The learned potential PET-MAD, with D3, thins the strained film, relaxes each slab's far face, and searches the placings of a few stored endings. It moves a magnetic metal, and some other magnets, only as a whole, and those thin as a usual metal does. For up to three pairs of endings, DFT then relaxes up to 6 Å on each side of the interface, with the rest of the film rigid, and the same atoms of each slab alone. The values are those of the pair with the highest work of separation less the cost of its two cuts, which is the potential's less what the bare slabs gain in DFT. Band edges are the unstrained bulk crystals' in HSE06, plus spin–orbit shifts from r²SCAN in VASP where an element is as heavy as Cu (in a magnet, only with Se, Br, Te or I). They are lined up by the atoms' potentials in each slab's middle, and followed to the interface along any field there. Where a metal's carriers enter r²SCAN's own bands, they are read just behind the relaxed atoms. The crystals were relaxed once beforehand in VASP's r²SCAN+rVV10, and PET-MAD ranked their faces.", "check_against_measurements": {"summary": "The valence offsets were compared with published measurements on 103 pairs, whatever face was measured, and the conduction offsets on 40, many of them derived from measured gaps. They were 0.91 and 0.93 eV off (root mean square). Half of the valence offsets were within 0.38 eV, but 19 missed by over 1 eV, and the worst by 3.9 eV. Sorted afterwards, those with a face that is said to be made neutral by a partly filled plane, or with a warning of a field, did no better than predicting no change, and those with a gap of over 6 eV were about 1.2 eV off. The work and the dipole are unchecked. About a fifth of the library was added after this comparison: most of its magnets, ordered alloys and semimetals, every crystal of over 24 atoms, and those with Pr, Nd or a noble gas.", "properties": {"valence offset": {"bar": "missed, with a mean error in a change of 0.92 eV, against a bar of 0.35 and 1.76 for predicting no change", "least_change_taken_as_resolved": "0.95 eV"}, "conduction offset": {"bar": "missed, with a mean error in a change of 0.70 eV, against a bar of 0.35 and 1.42 for predicting no change", "least_change_taken_as_resolved": "0.95 eV"}}}, "known_limit": "Our DFT code often warns that a k-mesh, which is shifted off Γ, lacks the crystal's symmetry. For 107 bulk crystals with that warning, the HSE06 gaps were within 0.1 eV of VASP's. Its effect on the slabs is untested.", "no_result": "In the learned potential PET-MAD the two crystals' atoms mix at once, so the search found no abrupt interface.", "run_times": ["HSE06 band edges of a bulk crystal in our DFT code, 2 runs (3 to 8 atoms): 7 s each on 16 vCPUs (AMD EPYC).", "r²SCAN+rVV10 potentials and edges of a bulk crystal in our DFT code, 2 runs (3 to 8 atoms): 7 s each on 16 vCPUs (AMD EPYC, Intel Xeon)."]}